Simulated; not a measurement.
{"formula": "KBaAs", "space_group": "P6_3/mmc", "property": "band gap", "method": {"name": "HSE06, without phonons or spin–orbit coupling, but for the values that name the coupling", "program": "dft", "known_error": "In our tests on 150 semiconductors to which it gave 1 to 4 eV, HSE06 missed the measured gap by 0.3 eV on average, and was up to about 1 eV too narrow in ionic ones."}, "structure": {"cell": {"a": 5.669, "c": 7.062}, "sites": [["K", "2a", 0, 0, 0], ["Ba", "2c", "1/3", "2/3", 0.25], ["As", "2d", "1/3", "2/3", 0.75]], "relaxed_in": "r²SCAN+rVV10", "starting_structure": "a guess, made by putting other elements into another crystal's structure, and relaxing or resizing it with learned potentials"}, "values": {"band_gap_eV": 1.11, "gap_type": "indirect", "valence_top_at": "Γ", "conduction_bottom_at": "K", "least_direct_gap_eV": 1.21, "least_direct_gap_at": "Γ", "band_gap_with_spin_orbit_eV": 1.11}, "ground_state": {"method": "r²SCAN+rVV10", "program": "dft", "energy_above_hull_meV_per_atom": 0, "band_gap_eV": 0.89, "magnetic_order": "none"}, "notes_on_the_results": {"notes": ["Spin–orbit coupling doesn't change the gap in r²SCAN on this structure, and so is taken not to change HSE06's."]}, "run_times": {"this_property": ["HSE06 single point with band energies (6 atoms, 100 k-points, bands at 1 k-point): 11 s on 16 vCPUs (AMD EPYC).", "r²SCAN single point, 2 runs (6 atoms): 6 s (4×4×4 k-mesh) and 8 s (294 k-points) on 4 vCPUs (Intel Xeon).", "r²SCAN single point with band energies, 2 runs (6 atoms, 4×4×4 k-mesh): 5 s (bands at 12 k-points) and 14 s (bands at 49 k-points) on 4 vCPUs.", "r²SCAN+SOC single point with band energies (6 atoms, 4×4×4 k-mesh, with a search for the band edges over many further k-points): 7 s on 16 vCPUs (Intel Xeon).", "Together these used 7.0 vCPU-minutes.", "Of these, the runs added for a study of the band edges with spin–orbit coupling (methods run: r²SCAN, r²SCAN+SOC) used 4.1 vCPU-minutes.", "A calculation may also rest on runs that weren't added for it."]}}